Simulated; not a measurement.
{"material": "I4₁/amd WB(001) on P6₃/mmc BaAgSb(10-10)", "family": "metals on semiconductors and insulators", "design": {"substrate": "BaAgSb", "film": "WB", "fit": 1}, "method": "One abrupt interface between two stoichiometric slabs in vacuum, at 0 K, with the film strained to the substrate. Indices are on the axes of each space group's standard setting. Each crystal was relaxed beforehand in r²SCAN+rVV10 in VASP. The learned potential PET-MAD ranked its faces and endings, and with D3 chose the arrangement, and but for magnetic metals and some other magnets set the film's thinning and inner displacements and each slab's far face, which DFT holds as they are. r²SCAN+rVV10 in our DFT code (PAW, 480 eV, dipole correction) relaxed up to 6 Å on each side of the interface, and the same atoms of each slab alone, for up to three pairs of endings. The values are those of the pair with the highest work of separation less the cost of its two cuts, which is the potential's less what the bare slabs gain in DFT. Band edges are those of the unstrained bulk crystals in HSE06, plus any spin–orbit shift from r²SCAN in VASP, lined up by the atoms' potentials in each slab's middle, and followed to the interface along any field there.", "check_against_measurements": {"summary": "The barriers were compared with published measurements on 249 pairs, whatever face was measured and with a pair's two barriers related by its measured gap, and were 0.45 eV off for electrons and 0.53 for holes (root mean square), with the largest misses on wide gaps. Their differences between two substrates under one metal beat predicting none, though for electrons only narrowly without the gaps of over 5 eV, but those between two metals on one substrate didn't: they were 0.44 eV off against 0.38, though 70% of those measured at 0.2 eV or more had the right sign. The works were compared with those of 62 pairs, mostly from liquid drops on ceramics or glass and then raised by 28% (the median by which the solid metals' calculated surface energies exceed their liquids' measured surface tensions), and were 0.76 J/m² too high on average, most of all on nitrides, SiC and diamond, and their differences were worse than predicting none (1.04 against 0.54 J/m²). The dipole is unchecked. Where two metals' barriers were calculated to differ by 0.65 eV or more, the measured difference was typically a third of that, so a ranking of metals is the calculation's, and may not hold in real contacts. The 25 electron barriers that were calculated at 0.6 eV or less, with 1.5 eV or more for holes, were 0.5 eV too low on average. About a fifth of the library was added after this comparison: most of its magnets, ordered alloys and semimetals, every crystal of over 24 atoms, and those with Pr, Nd or a noble gas. Eleven electron barriers with those metals, seven of them Cr's, were then 0.77 eV off, or 0.43 without Cr on BN, which was 2.2 eV too low. Three more were stopped unfinished.", "properties": {"electron barrier": {"bar": "missed, with an error in a change of substrate of 0.63 eV, against a bar of 0.40 and 1.31 for predicting no change", "least_change_taken_as_resolved": "0.65 eV"}, "hole barrier": {"bar": "missed, with an error in a change of substrate of 0.80 eV, against a bar of 0.40 and 1.71 for predicting no change", "least_change_taken_as_resolved": "0.8 eV"}}, "failed": {"a barrier's change between two metals on one substrate": "an error of 0.44 eV, against a bar of 0.40 and 0.38 for predicting no change", "work of separation": "an error in a change of 1.04 J/m², against a bar of 0.45 and 0.54 for predicting no change"}}, "known_limit": "Against measurements of liquid metals on crystals with a gap, this method's works of separation did worse than predicting no change. They are those of ideal, clean faces, and can be many times the measured ones, above all on diamond, SiC and nitrides.", "warnings": ["Nothing tests how far the two crystals would react in time, or whether this interface could be grown. Other faces, endings or oxygen contents can give very different values."], "caution": "Some of these results are doubtful; see the notes after them.", "substrate": {"formula": "BaAgSb", "space_group": "P6_3/mmc", "lattice_lengths_A": [4.844, 4.844, 9.208], "face": "(10-10)", "cells_in_the_ending": 1, "outer_planes_before_relaxing": "Ag, Sb at 1.4 Å, Ba₂ at 2.8 Å", "on_the_relaxed_bare_face": "each element's outermost atom lies at a depth of 0.0 Å for Ag, 1.0 Å for Sb and 2.5 Å for Ba", "hse06_gap_eV": 0.35, "r2scan_rvv10_gap_without_spin_orbit_coupling_eV": 0.26, "spin_orbit_coupling_included": true, "bare_ionisation_energy_eV": 3.44, "bare_electron_affinity_eV": 3.08}, "film": {"formula": "WB", "space_group": "I4_1/amd", "lattice_lengths_A": [3.123, 3.123, 16.836], "face": "(001)", "cells_in_the_ending": 1, "outer_planes_before_relaxing": "B, W at 0.7 Å, W at 2.5 Å", "on_the_relaxed_bare_face": "each element's outermost atom lies at a depth of 0.0 Å for B and 0.4 Å for W", "note": "The lattice lengths are the unstrained crystal's, and the bare levels the strained film's.", "bare_work_function_eV": 4.64}, "fit": "9 cells of WB(001) on 2 of BaAgSb(10-10), with [100] along [0001], in 89.2 Å² and 180 atoms; the film is strained by +3.4% and −1.7% in the plane and −0.5% along its normal", "values": {"electron_barrier_eV": 0.6, "hole_barrier_eV": -0.25, "work_of_separation_J_per_m2": 0.93, "shortest_distance_across_A": 2.21, "interface_dipole_eV": 0.95}, "standard_errors": {"electron_barrier_eV": 0.25, "hole_barrier_eV": 0.25, "interface_dipole_eV": 0.25}, "definitions": {"electron_barrier_eV": "The substrate's conduction edge less the Fermi level.", "hole_barrier_eV": "The Fermi level less the substrate's valence edge.", "work_of_separation_J_per_m2": "The energy to part the interface into two relaxed slabs, with the film still strained.", "shortest_distance_across_A": "The shortest distance between an atom of the substrate and one of the film.", "interface_dipole_eV": "How far joining raises the film's levels against the substrate's, from where a common vacuum level puts them.", "standard_errors": "Rough allowances for tied endings, a field in a slab, charge in r²SCAN's bands or a semimetal's gap on the k-mesh. They aren't statistical, and leave out the method's own error."}, "search": ["the learned potential PET-MAD, with D3's dispersion, relaxed 32 placings, and has a work of separation of 0.96 J/m² for this one", "BaAgSb ends, before relaxing and in one cell of its face, in Ag, Sb at 1.4 Å, Ba₂ at 2.8 Å", "WB ends, before relaxing and in one cell of its face, in B, W at 0.7 Å, W at 2.5 Å"], "other_endings": [], "bonding": "shortest distance across 2.21 Å (B–Ag, the film's atom first); contacts within 1.17 times their covalent radii and 0.7 Å of both atoms' shortest: B–Ag 3.4 per nm² at 2.21–2.35 Å, W–Ag 4.5 per nm² at 2.71–2.82 Å, W–Sb 2.2 per nm² at 3.28–3.29 Å, W–Ba 1.1 per nm² at 3.81 Å", "structure": {"cell_A": [[0.0, 9.208, 0.0], [-9.688, 0.0, 0.0], [0.0, 0.0, 51.84]], "symbols": "Ag Sb Ba Ba Ag Sb Ag Sb Ba Ba Ag Sb Ag Sb Ba Ba Ag Sb Ag Sb Ba Ba Ag Sb Ag Sb Ba Ba Ag Sb Ag Sb Ba Ba Sb Ag Ag Sb Ba Ba Ag Sb Ag Sb Ba Ba Ag Sb Ag Sb Ba Ba Ag Sb Ag Sb Ba Ba Ag Sb Ag Sb Ba Ba Ag Sb Ag Sb Ba Ba Sb Ag B W W B B W W B B W W B B W W B B W W B B W W B B W W B B W W B B W W B B W W B B W W B B W W B B W W B B W W B B W W B B W W B B W W B B W W B B W W B B W W B B W W B B W W B B W W B B W W B B W W B B W W B B W W B", "substrate_atoms": 72, "positions_from_the_learned_potential_A": [[-2.42, 6.9, 6.66], [-4.84, 6.9, 7.73], [-2.42, 9.2, 9.21], [-2.42, 4.61, 9.22], [-9.69, 6.91, 10.53], [-9.69, 2.3, 10.47], [-2.42, 2.3, 11.95], [-2.42, 6.91, 11.93], [-4.84, 0.0, 13.33], [-4.84, 4.6, 13.33], [-2.42, 6.91, 14.73], [-2.42, 2.3, 14.73], [-4.84, 2.3, 16.13], [-4.84, 6.91, 16.13], [-2.42, 0.0, 17.53], [-2.42, 4.6, 17.53], [-0.0, 6.91, 18.93], [-0.0, 2.3, 18.93], [-2.42, 2.3, 20.32], [-2.42, 6.91, 20.32], [-4.84, 0.0, 21.72], [-4.84, 4.6, 21.72], [-2.42, 6.91, 23.12], [-2.42, 2.3, 23.12], [-4.84, 2.3, 24.52], [-4.84, 6.91, 24.52], [-2.42, 0.0, 25.92], [-2.42, 4.6, 25.92], [-9.69, 7.03, 27.35], [-9.69, 2.34, 27.29], [-2.41, 2.01, 28.55], [-2.41, 7.01, 28.8], [-4.84, 8.82, 31.07], [-4.85, 4.73, 29.7], [-2.5, 2.21, 31.25], [-4.84, 3.17, 32.32], [-7.26, 6.9, 6.66], [-9.69, 6.9, 7.73], [-7.26, 9.2, 9.21], [-7.26, 4.61, 9.22], [-4.84, 6.91, 10.53], [-4.84, 2.3, 10.47], [-7.26, 2.3, 11.95], [-7.27, 6.91, 11.93], [-9.69, 0.0, 13.33], [-9.69, 4.6, 13.33], [-7.27, 6.91, 14.73], [-7.27, 2.3, 14.73], [-9.69, 2.3, 16.13], [-9.69, 6.91, 16.13], [-7.27, 0.0, 17.53], [-7.27, 4.6, 17.53], [-4.84, 6.91, 18.93], [-4.84, 2.3, 18.93], [-7.27, 2.3, 20.32], [-7.27, 6.91, 20.32], [-9.69, 0.0, 21.72], [-9.69, 4.6, 21.72], [-7.27, 6.91, 23.12], [-7.27, 2.3, 23.12], [-9.69, 2.3, 24.52], [-9.69, 6.91, 24.52], [-7.27, 0.0, 25.92], [-7.27, 4.6, 25.92], [-4.84, 7.11, 27.35], [-4.85, 2.29, 27.28], [-7.28, 2.0, 28.56], [-7.28, 7.02, 28.8], [-0.0, 8.7, 30.87], [-0.0, 4.65, 29.95], [-7.18, 2.21, 31.26], [-9.69, 2.4, 32.2], [-3.22, 3.33, 45.18], [-4.84, 1.79, 44.69], [-3.22, 3.32, 42.88], [-1.61, 1.79, 42.25], [-3.22, 1.79, 41.16], [-4.84, 0.26, 40.48], [-3.2, 1.79, 38.73], [-1.6, 3.33, 38.02], [-1.6, 1.79, 36.95], [-3.21, 0.26, 36.32], [-1.68, 1.79, 34.42], [-3.25, 0.23, 34.0], [-3.22, 6.4, 45.18], [-4.84, 4.86, 44.69], [-3.22, 6.39, 42.88], [-1.61, 4.86, 42.25], [-3.22, 4.86, 41.16], [-4.84, 3.33, 40.48], [-3.21, 4.86, 38.72], [-1.6, 6.4, 38.02], [-1.6, 4.86, 36.94], [-3.22, 3.32, 36.33], [-1.62, 4.9, 34.5], [-3.24, 3.35, 34.03], [-3.22, 0.26, 45.18], [-4.84, 7.93, 44.69], [-3.22, 0.26, 42.88], [-1.61, 7.93, 42.25], [-3.22, 7.93, 41.16], [-4.84, 6.4, 40.48], [-3.2, 7.93, 38.72], [-1.59, 0.26, 38.02], [-1.59, 7.93, 36.94], [-3.21, 6.4, 36.33], [-1.62, 7.93, 34.48], [-3.23, 6.41, 34.0], [-9.68, 3.33, 45.18], [-1.61, 1.79, 44.69], [-9.68, 3.32, 42.88], [-8.06, 1.79, 42.25], [-9.68, 1.79, 41.16], [-1.61, 0.26, 40.48], [-9.68, 1.79, 38.72], [-8.07, 3.33, 38.02], [-8.07, 1.79, 36.95], [-9.68, 0.27, 36.29], [-8.0, 1.79, 34.41], [-9.68, 0.26, 33.98], [-9.68, 6.4, 45.18], [-1.61, 4.86, 44.69], [-9.68, 6.39, 42.88], [-8.06, 4.86, 42.25], [-9.68, 4.86, 41.16], [-1.61, 3.33, 40.48], [-9.68, 4.86, 38.71], [-8.07, 6.4, 38.02], [-8.07, 4.86, 36.94], [-9.68, 3.31, 36.32], [-8.06, 4.91, 34.5], [-9.68, 3.39, 34.14], [-9.68, 0.26, 45.18], [-1.61, 7.93, 44.69], [-9.68, 0.26, 42.88], [-8.06, 7.93, 42.25], [-9.68, 7.93, 41.16], [-1.61, 6.4, 40.48], [-9.68, 7.93, 38.71], [-8.08, 0.26, 38.02], [-8.08, 7.93, 36.94], [-9.68, 6.4, 36.29], [-8.05, 7.93, 34.48], [-9.68, 6.41, 33.95], [-6.45, 3.33, 45.18], [-8.07, 1.79, 44.69], [-6.45, 3.32, 42.88], [-4.83, 1.79, 42.25], [-6.45, 1.79, 41.16], [-8.07, 0.26, 40.48], [-6.46, 1.79, 38.72], [-4.84, 3.33, 38.04], [-4.84, 1.78, 37.0], [-6.46, 0.26, 36.32], [-4.84, 1.72, 34.61], [-6.43, 0.23, 34.0], [-6.45, 6.4, 45.18], [-8.07, 4.86, 44.69], [-6.45, 6.39, 42.88], [-4.83, 4.86, 42.25], [-6.45, 4.86, 41.16], [-8.07, 3.33, 40.48], [-6.46, 4.86, 38.72], [-4.83, 6.4, 38.04], [-4.84, 4.87, 36.97], [-6.44, 3.32, 36.33], [-4.84, 4.9, 34.53], [-6.43, 3.35, 34.03], [-6.45, 0.26, 45.18], [-8.07, 7.93, 44.69], [-6.45, 0.26, 42.88], [-4.83, 7.93, 42.25], [-6.45, 7.93, 41.16], [-8.07, 6.4, 40.48], [-6.47, 7.93, 38.72], [-4.83, 0.25, 38.04], [-4.83, 7.93, 36.97], [-6.46, 6.4, 36.33], [-4.84, 7.92, 34.52], [-6.44, 6.41, 34.0]], "relaxed_positions_A": [[-2.42, 6.9, 6.66], [-4.84, 6.9, 7.73], [-2.42, 9.2, 9.21], [-2.42, 4.61, 9.22], [-9.69, 6.91, 10.53], [-9.69, 2.3, 10.47], [-2.42, 2.3, 11.95], [-2.42, 6.91, 11.93], [-4.84, 0.0, 13.33], [-4.84, 4.6, 13.33], [-2.42, 6.91, 14.73], [-2.42, 2.3, 14.73], [-4.84, 2.3, 16.13], [-4.84, 6.91, 16.13], [-2.42, 0.0, 17.53], [-2.42, 4.6, 17.53], [0.0, 6.91, 18.93], [0.0, 2.3, 18.93], [-2.42, 2.3, 20.32], [-2.42, 6.91, 20.32], [-4.84, 0.0, 21.72], [-4.84, 4.6, 21.72], [-2.42, 6.91, 23.12], [-2.42, 2.3, 23.12], [-4.84, 2.3, 24.52], [-4.84, 6.91, 24.52], [-2.42, 0.0, 25.92], [-2.42, 4.6, 25.92], [-9.69, 6.95, 27.31], [-9.69, 2.3, 27.32], [-2.43, 2.19, 28.57], [-2.42, 6.97, 28.76], [-4.84, 8.87, 30.85], [-4.84, 4.72, 29.71], [-2.5, 2.2, 31.31], [-4.84, 3.17, 32.32], [-7.26, 6.9, 6.66], [-9.69, 6.9, 7.73], [-7.26, 9.2, 9.21], [-7.26, 4.61, 9.22], [-4.84, 6.91, 10.53], [-4.84, 2.3, 10.47], [-7.26, 2.3, 11.95], [-7.27, 6.91, 11.93], [-9.69, 0.0, 13.33], [-9.69, 4.6, 13.33], [-7.27, 6.91, 14.73], [-7.27, 2.3, 14.73], [-9.69, 2.3, 16.13], [-9.69, 6.91, 16.13], [-7.27, 0.0, 17.53], [-7.27, 4.6, 17.53], [-4.84, 6.91, 18.93], [-4.84, 2.3, 18.93], [-7.27, 2.3, 20.32], [-7.27, 6.91, 20.32], [-9.69, 0.0, 21.72], [-9.69, 4.6, 21.72], [-7.27, 6.91, 23.12], [-7.27, 2.3, 23.12], [-9.69, 2.3, 24.52], [-9.69, 6.91, 24.52], [-7.27, 0.0, 25.92], [-7.27, 4.6, 25.92], [-4.84, 7.08, 27.32], [-4.84, 2.25, 27.29], [-7.26, 2.19, 28.57], [-7.27, 6.97, 28.76], [0.0, 9.05, 30.19], [0.0, 4.71, 30.07], [-7.18, 2.2, 31.31], [-9.68, 2.26, 32.25], [-3.22, 3.31, 45.21], [-4.84, 1.78, 44.72], [-3.22, 3.31, 42.91], [-1.61, 1.78, 42.28], [-3.22, 1.78, 41.19], [-4.84, 0.24, 40.51], [-3.22, 1.78, 38.75], [-1.61, 3.31, 38.05], [-1.61, 1.78, 37.0], [-3.21, 0.25, 36.36], [-1.67, 1.78, 34.46], [-3.25, 0.21, 34.08], [-3.22, 6.38, 45.21], [-4.84, 4.85, 44.72], [-3.22, 6.38, 42.91], [-1.61, 4.85, 42.28], [-3.22, 4.85, 41.19], [-4.84, 3.31, 40.51], [-3.22, 4.85, 38.75], [-1.6, 6.38, 38.06], [-1.6, 4.84, 37.0], [-3.23, 3.31, 36.35], [-1.61, 4.87, 34.54], [-3.23, 3.33, 34.02], [-3.22, 0.24, 45.21], [-4.84, 7.92, 44.72], [-3.22, 0.24, 42.91], [-1.61, 7.92, 42.28], [-3.22, 7.92, 41.19], [-4.84, 6.38, 40.51], [-3.21, 7.92, 38.75], [-1.6, 0.25, 38.06], [-1.6, 7.92, 36.99], [-3.21, 6.38, 36.37], [-1.6, 7.92, 34.52], [-3.22, 6.39, 34.05], [-9.68, 3.31, 45.21], [-1.61, 1.78, 44.72], [-9.68, 3.31, 42.91], [-8.07, 1.78, 42.28], [-9.68, 1.78, 41.19], [-1.61, 0.24, 40.51], [-9.68, 1.78, 38.74], [-8.06, 3.31, 38.05], [-8.06, 1.78, 37.0], [-9.68, 0.26, 36.33], [-8.0, 1.78, 34.46], [-9.68, 0.24, 34.03], [-9.68, 6.38, 45.21], [-1.61, 4.85, 44.72], [-9.68, 6.38, 42.91], [-8.07, 4.85, 42.28], [-9.68, 4.85, 41.19], [-1.61, 3.31, 40.51], [-9.68, 4.84, 38.74], [-8.07, 6.38, 38.06], [-8.07, 4.84, 37.0], [-9.68, 3.29, 36.35], [-8.06, 4.87, 34.54], [-9.68, 3.39, 34.15], [-9.68, 0.24, 45.21], [-1.61, 7.92, 44.72], [-9.68, 0.24, 42.91], [-8.07, 7.92, 42.28], [-9.68, 7.92, 41.19], [-1.61, 6.38, 40.51], [-9.68, 7.92, 38.74], [-8.08, 0.25, 38.06], [-8.07, 7.92, 36.99], [-9.68, 6.39, 36.35], [-8.07, 7.91, 34.51], [-9.68, 6.39, 34.06], [-6.45, 3.31, 45.21], [-8.07, 1.78, 44.72], [-6.45, 3.31, 42.91], [-4.84, 1.78, 42.28], [-6.45, 1.78, 41.19], [-8.07, 0.24, 40.51], [-6.45, 1.78, 38.75], [-4.84, 3.32, 38.07], [-4.84, 1.77, 37.03], [-6.47, 0.25, 36.36], [-4.84, 1.71, 34.6], [-6.43, 0.21, 34.08], [-6.45, 6.38, 45.21], [-8.07, 4.85, 44.72], [-6.45, 6.38, 42.91], [-4.84, 4.85, 42.28], [-6.45, 4.85, 41.19], [-8.07, 3.31, 40.51], [-6.46, 4.85, 38.75], [-4.84, 6.39, 38.06], [-4.84, 4.85, 37.0], [-6.45, 3.31, 36.35], [-4.84, 4.89, 34.54], [-6.44, 3.33, 34.02], [-6.45, 0.24, 45.21], [-8.07, 7.92, 44.72], [-6.45, 0.24, 42.91], [-4.84, 7.92, 42.28], [-6.45, 7.92, 41.19], [-8.07, 6.38, 40.51], [-6.46, 7.92, 38.75], [-4.84, 0.24, 38.07], [-4.84, 7.92, 37.0], [-6.46, 6.38, 36.37], [-4.84, 7.91, 34.53], [-6.45, 6.39, 34.05]], "largest_force_eV_per_A": 0.075}, "notes_on_the_results": {"warnings": ["The Fermi level has reached r²SCAN's own valence band, whose carriers hold it back, so the barriers are less sure. The edges are read just behind the relaxed atoms.", "A negative barrier's size isn't reliable, since the edges were corrected after the charge had settled, and the k-mesh misses the band's extremum. It means that there is little or no barrier, and that the other is about the gap."]}, "run_times": ["structure search with the learned potential PET-MAD and D3 (180 atoms): 268 s on 16 vCPUs (AMD EPYC).", "r²SCAN+rVV10 potentials and edges of a bulk crystal in our DFT code (6 atoms): 6 s on 16 vCPUs (AMD EPYC).", "HSE06 band edges of a bulk crystal in our DFT code (6 atoms): 11 s on 16 vCPUs (AMD EPYC).", "r²SCAN+rVV10 relaxation of a slab in our DFT code, 3 runs (72 to 180 atoms): 107 to 1,111 s each on 16 vCPUs (Intel Xeon).", "r²SCAN+rVV10 single point of a slab in our DFT code (180 atoms): 461 s on 60 vCPUs (Intel Xeon).", "r²SCAN+rVV10 single point of a slab in our DFT code, 2 runs (72 to 108 atoms): 101 to 332 s each on 16 vCPUs (AMD EPYC, Intel Xeon)."]}